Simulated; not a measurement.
{"formula": "V2S9", "space_group": "C2/c", "property": "magnetic ground state among collinear orders", "method": {"name": "r²SCAN+rVV10", "program": "dft", "known_error": "On insulators without a U in our tests, it told rightly whether a magnet has a net moment or is an antiferromagnet in 124 of 135, missed measured ordered moments by 0.4 μB on average, and gave an order to 9 of 22 that really have none."}, "notes": ["The moments are spins alone, and a site's is that within a sphere whose radius is about 0.4 of its atom's shortest bond.", "Without a U, the gap in r²SCAN+rVV10 of a compound with moments on an open d shell can be several times too narrow."], "caution": "Some of these results are doubtful; see the notes after them.", "values": {"magnetic_order": "antiferromagnetic", "kind_of_order_is_decided_in_this_method": true, "net_moment_μB_per_formula_unit": 0.0, "site_moments_μB": {"V": [0.71, -0.71]}, "list_of_orders": [{"order": "the ground state's order (spins opposed in all of the V–V pairs at 2.66 Å, none at 3.45 Å, all at 6.04 Å, none at 6.06 Å and none at 6.33 Å)", "energy_meV_per_magnetic_atom": -10.8}, {"order": "spins opposed in all of the V–V pairs at 2.66 Å, none at 3.45 Å, all at 6.04 Å, none at 6.06 Å and all at 6.33 Å (0.5 μB on V)", "energy_meV_per_magnetic_atom": -10.5}, {"order": "spins opposed in all of the V–V pairs at 2.66 Å, all at 3.45 Å, none at 6.04 Å, all at 6.06 Å and all at 6.33 Å (0.5 μB on V)", "energy_meV_per_magnetic_atom": -9.4}, {"order": "spins opposed in all of the V–V pairs at 2.66 Å, all at 3.45 Å, none at 6.04 Å, all at 6.06 Å and none at 6.33 Å (0.5 μB on V)", "energy_meV_per_magnetic_atom": -9.3}, {"order": "no moments", "energy_meV_per_magnetic_atom": 0}]}, "structure": {"cell": {"a": 10.148, "b": 11.875, "c": 7.715, "beta": 95.23}, "sites": [["V", "8f", 0.1279, 0.2324, 0.4107], ["S", "4e", 0, 0.0883, 0.25], ["S", "8f", 0.0594, 0.1539, 0.974], ["S", "8f", 0.1014, 0.3028, 0.1028], ["S", "8f", 0.1673, 0.3454, 0.6668], ["S", "8f", 0.2358, 0.411, 0.451]], "relaxed_in": "r²SCAN+rVV10", "starting_structure": "a guess, made by putting other elements into another crystal's structure, and relaxing or resizing it with learned potentials"}, "ground_state": {"method": "r²SCAN+rVV10", "program": "dft", "energy_above_hull_meV_per_atom": 26}, "notes_on_the_results": {"notes": ["By their coarse meshes of k-points, the list's energies can be several meV off.", "Spins are opposed in all of the V–V pairs at 2.76 Å and in none at 3.42 Å. The spins form alternating (102) layers, 1.7 Å apart.", "This is the lowest state found from 14 collinear starts. The list's distances and energies, per V, are from rougher runs with fewer k-points, on the structure relaxed from parallel spins. With the two compared states relaxed and with the full k-points, this state lies 21 meV per V below the state without moments. The list leaves out further states, from −5.0 up."]}}